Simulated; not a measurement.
{"material": "Pnma NiSi(001) on P6₃/mmc BaAgSb(10-10)", "family": "metals on semiconductors and insulators", "design": {"substrate": "BaAgSb", "film": "NiSi", "fit": 1}, "method": "One abrupt interface between two stoichiometric slabs in vacuum, at 0 K, with the film strained to the substrate. Indices are on the axes of each space group's standard setting. Each crystal was relaxed beforehand in r²SCAN+rVV10 in VASP. The learned potential PET-MAD ranked its faces and endings, and with D3 chose the arrangement, and but for magnetic metals and some other magnets set the film's thinning and inner displacements and each slab's far face, which DFT holds as they are. r²SCAN+rVV10 in our DFT code (PAW, 480 eV, dipole correction) relaxed up to 6 Å on each side of the interface, and the same atoms of each slab alone, for up to three pairs of endings. The values are those of the pair with the highest work of separation less the cost of its two cuts, which is the potential's less what the bare slabs gain in DFT. Band edges are those of the unstrained bulk crystals in HSE06, plus any spin–orbit shift from r²SCAN in VASP, lined up by the atoms' potentials in each slab's middle, and followed to the interface along any field there.", "check_against_measurements": {"summary": "The barriers were compared with published measurements on 249 pairs, whatever face was measured and with a pair's two barriers related by its measured gap, and were 0.45 eV off for electrons and 0.53 for holes (root mean square), with the largest misses on wide gaps. Their differences between two substrates under one metal beat predicting none, though for electrons only narrowly without the gaps of over 5 eV, but those between two metals on one substrate didn't: they were 0.44 eV off against 0.38, though 70% of those measured at 0.2 eV or more had the right sign. The works were compared with those of 62 pairs, mostly from liquid drops on ceramics or glass and then raised by 28% (the median by which the solid metals' calculated surface energies exceed their liquids' measured surface tensions), and were 0.76 J/m² too high on average, most of all on nitrides, SiC and diamond, and their differences were worse than predicting none (1.04 against 0.54 J/m²). The dipole is unchecked. Where two metals' barriers were calculated to differ by 0.65 eV or more, the measured difference was typically a third of that, so a ranking of metals is the calculation's, and may not hold in real contacts. The 25 electron barriers that were calculated at 0.6 eV or less, with 1.5 eV or more for holes, were 0.5 eV too low on average. About a fifth of the library was added after this comparison: most of its magnets, ordered alloys and semimetals, every crystal of over 24 atoms, and those with Pr, Nd or a noble gas. Eleven electron barriers with those metals, seven of them Cr's, were then 0.77 eV off, or 0.43 without Cr on BN, which was 2.2 eV too low. Three more were stopped unfinished.", "properties": {"electron barrier": {"bar": "missed, with an error in a change of substrate of 0.63 eV, against a bar of 0.40 and 1.31 for predicting no change", "least_change_taken_as_resolved": "0.65 eV"}, "hole barrier": {"bar": "missed, with an error in a change of substrate of 0.80 eV, against a bar of 0.40 and 1.71 for predicting no change", "least_change_taken_as_resolved": "0.8 eV"}}, "failed": {"a barrier's change between two metals on one substrate": "an error of 0.44 eV, against a bar of 0.40 and 0.38 for predicting no change", "work of separation": "an error in a change of 1.04 J/m², against a bar of 0.45 and 0.54 for predicting no change"}}, "known_limit": "Against measurements of liquid metals on crystals with a gap, this method's works of separation did worse than predicting no change. They are those of ideal, clean faces, and can be many times the measured ones, above all on diamond, SiC and nitrides.", "warnings": ["Nothing tests how far the two crystals would react in time, or whether this interface could be grown. Other faces, endings or oxygen contents can give very different values."], "caution": "Some of these results are doubtful; see the notes after them.", "substrate": {"formula": "BaAgSb", "space_group": "P6_3/mmc", "lattice_lengths_A": [4.844, 4.844, 9.208], "face": "(10-10)", "cells_in_the_ending": 1, "outer_planes_before_relaxing": "Ag, Sb at 1.4 Å, Ba₂ at 2.8 Å", "on_the_relaxed_bare_face": "each element's outermost atom lies at a depth of 0.0 Å for Ag, 1.0 Å for Sb and 2.5 Å for Ba", "hse06_gap_eV": 0.35, "r2scan_rvv10_gap_without_spin_orbit_coupling_eV": 0.26, "spin_orbit_coupling_included": true, "bare_ionisation_energy_eV": 3.43, "bare_electron_affinity_eV": 3.08}, "film": {"formula": "NiSi", "space_group": "Pnma", "lattice_lengths_A": [5.109, 3.329, 5.567], "face": "(001)", "cells_in_the_ending": 1, "outer_planes_before_relaxing": "Si, Ni at 0.6 Å, Ni at 1.3 Å, Si at 1.9 Å", "on_the_relaxed_bare_face": "each element's outermost atom lies at a depth of 0.0 Å for Si and 0.6 Å for Ni", "note": "The lattice lengths are the unstrained crystal's, and the bare levels the strained film's.", "bare_work_function_eV": 4.64}, "fit": "8 cells of NiSi(001) on 3 of BaAgSb(10-10), with [2-10] along [1-21-3], in 133.8 Å² and 268 atoms; the film is strained by +2.0% and −3.5% in the plane and +1.1% along its normal", "values": {"electron_barrier_eV": 0.63, "hole_barrier_eV": -0.28, "work_of_separation_J_per_m2": 1.22, "shortest_distance_across_A": 2.46, "interface_dipole_eV": 0.93}, "standard_errors": {"electron_barrier_eV": 0.28, "hole_barrier_eV": 0.28, "interface_dipole_eV": 0.28}, "definitions": {"electron_barrier_eV": "The substrate's conduction edge less the Fermi level.", "hole_barrier_eV": "The Fermi level less the substrate's valence edge.", "work_of_separation_J_per_m2": "The energy to part the interface into two relaxed slabs, with the film still strained.", "shortest_distance_across_A": "The shortest distance between an atom of the substrate and one of the film.", "interface_dipole_eV": "How far joining raises the film's levels against the substrate's, from where a common vacuum level puts them.", "standard_errors": "Rough allowances for tied endings, a field in a slab, charge in r²SCAN's bands or a semimetal's gap on the k-mesh. They aren't statistical, and leave out the method's own error."}, "search": ["the learned potential PET-MAD, with D3's dispersion, relaxed 32 placings, and has a work of separation of 1.34 J/m² for this one", "BaAgSb ends, before relaxing and in one cell of its face, in Ag, Sb at 1.4 Å, Ba₂ at 2.8 Å", "NiSi ends, before relaxing and in one cell of its face, in Si, Ni at 0.6 Å, Ni at 1.3 Å, Si at 1.9 Å"], "other_endings": [], "bonding": "shortest distance across 2.46 Å (Si–Ag, the film's atom first); contacts within 1.17 times their covalent radii and 0.7 Å of both atoms' shortest: Si–Ag 5.2 per nm² at 2.46–2.84 Å, Ni–Ag 8.2 per nm² at 2.57–3.04 Å, Si–Sb 3.0 per nm² at 2.67–2.90 Å, Ni–Sb 1.5 per nm² at 2.74–2.75 Å, Si–Ba 1.5 per nm² at 3.46–3.52 Å, Ni–Ba 2.2 per nm² at 3.49–3.70 Å", "structure": {"cell_A": [[4.844, 9.208, 0.0], [-9.688, 9.208, 0.0], [0.0, 0.0, 53.76]], "symbols": "Ag Sb Ba Ba Ag Sb Ag Sb Ba Ba Ag Sb Ag Sb Ba Ba Ag Sb Ag Sb Ba Ba Ag Sb Ag Sb Ba Ba Ag Sb Ag Sb Ba Ba Sb Ag Ag Sb Ba Ba Ag Sb Ag Sb Ba Ba Ag Sb Ag Sb Ba Ba Ag Sb Ag Sb Ba Ba Ag Sb Ag Sb Ba Ba Ag Sb Ag Sb Ba Ba Sb Ag Ag Sb Ba Ba Ag Sb Ag Sb Ba Ba Ag Sb Ag Sb Ba Ba Ag Sb Ag Sb Ba Ba Ag Sb Ag Sb Ba Ba Ag Sb Ag Sb Ba Ba Sb Ag Si Ni Ni Si Si Ni Ni Si Si Ni Ni Si Si Ni Ni Si Si Ni Ni Si Si Ni Ni Si Si Ni Ni Si Si Ni Ni Si Si Ni Ni Si Si Ni Ni Si Si Ni Ni Si Si Ni Ni Si Si Ni Ni Si Si Ni Ni Si Si Ni Ni Si Si Ni Ni Si Si Ni Ni Si Si Ni Ni Si Si Ni Ni Si Si Ni Ni Si Si Ni Ni Si Si Ni Ni Si Si Ni Ni Si Si Ni Ni Si Si Ni Ni Si Si Ni Ni Si Si Ni Ni Si Si Ni Ni Si Si Ni Ni Si Si Ni Ni Si Si Ni Ni Si Si Ni Ni Si Si Ni Ni Si Si Ni Ni Si Si Ni Ni Si Si Ni Ni Si Si Ni Ni Si Si Ni Ni Si Si Ni Ni Si Si Ni Ni Si", "substrate_atoms": 108, "positions_from_the_learned_potential_A": [[-2.42, 16.11, 7.16], [-4.84, 16.11, 8.22], [-2.42, 9.2, 9.71], [-2.42, 13.82, 9.71], [-4.84, 6.91, 11.02], [0.0, 11.51, 10.96], [-2.42, 11.51, 12.45], [-7.27, 6.91, 12.42], [-4.84, 9.21, 13.83], [-4.84, 13.81, 13.83], [-2.42, 16.11, 15.23], [-2.42, 11.51, 15.23], [-4.84, 11.51, 16.63], [-4.84, 16.11, 16.63], [-2.42, 9.21, 18.02], [-2.42, 13.81, 18.02], [-4.84, 6.91, 19.42], [-0.0, 11.51, 19.42], [-2.42, 11.51, 20.82], [-7.27, 6.91, 20.82], [-4.84, 9.21, 22.22], [-4.84, 13.81, 22.22], [-2.42, 16.11, 23.62], [-2.42, 11.51, 23.62], [-4.84, 11.51, 25.02], [-4.84, 16.11, 25.02], [-2.42, 9.21, 26.41], [-2.42, 13.81, 26.41], [-4.87, 6.9, 27.82], [-0.04, 11.48, 27.86], [-2.43, 11.7, 29.22], [-7.24, 6.93, 29.3], [-4.67, 9.22, 30.69], [-5.06, 14.49, 31.5], [-2.82, 12.05, 31.96], [-7.22, 9.37, 32.93], [2.42, 6.9, 7.16], [0.0, 6.9, 8.22], [-7.26, 9.2, 9.71], [2.42, 4.61, 9.71], [-4.84, 16.12, 11.02], [-4.84, 11.51, 10.96], [-7.26, 11.51, 12.45], [2.42, 6.91, 12.42], [-9.69, 9.21, 13.83], [0.0, 4.6, 13.83], [2.42, 6.91, 15.23], [-7.27, 11.51, 15.23], [0.0, 2.3, 16.63], [0.0, 6.91, 16.63], [-7.27, 9.21, 18.02], [-7.27, 13.81, 18.02], [-4.84, 16.11, 19.42], [-4.84, 11.51, 19.42], [-7.27, 11.51, 20.82], [2.42, 6.91, 20.82], [-9.69, 9.21, 22.22], [0.0, 4.6, 22.22], [2.42, 6.91, 23.62], [-7.27, 11.51, 23.62], [0.0, 2.3, 25.02], [0.0, 6.91, 25.02], [-7.27, 9.21, 26.41], [-7.27, 13.81, 26.41], [-4.8, 16.01, 27.84], [-4.78, 11.47, 27.77], [-7.24, 11.53, 28.86], [2.44, 6.9, 29.22], [-4.82, 18.37, 30.45], [-0.01, 4.83, 30.71], [-7.09, 11.7, 31.51], [0.18, 2.38, 32.79], [-2.42, 6.9, 7.16], [-4.84, 6.9, 8.22], [2.43, 9.2, 9.71], [-2.42, 4.61, 9.71], [0.0, 6.91, 11.02], [0.0, 2.3, 10.96], [-2.42, 2.3, 12.45], [-2.42, 6.91, 12.42], [0.0, 9.21, 13.83], [-4.84, 4.6, 13.83], [-2.42, 6.91, 15.23], [2.42, 11.51, 15.23], [0.0, 11.51, 16.63], [-4.84, 6.91, 16.63], [2.42, 9.21, 18.02], [-2.42, 4.6, 18.02], [-0.0, 6.91, 19.42], [-0.0, 2.3, 19.42], [-2.42, 2.3, 20.82], [-2.42, 6.91, 20.82], [0.0, 9.21, 22.22], [-4.84, 4.6, 22.22], [-2.42, 6.91, 23.62], [2.42, 11.51, 23.62], [0.0, 11.51, 25.02], [-4.84, 6.91, 25.02], [2.42, 9.21, 26.41], [-2.42, 4.6, 26.41], [-0.0, 6.87, 27.79], [-0.04, 2.36, 27.78], [-2.45, 2.46, 29.07], [-2.44, 6.87, 29.23], [0.04, 8.96, 30.59], [-4.87, 4.81, 30.87], [2.42, 11.35, 31.79], [-0.79, 10.71, 32.99], [1.12, 7.95, 46.6], [3.4, 7.82, 46.15], [-9.29, 9.57, 45.49], [2.92, 9.67, 45.0], [2.81, 7.28, 43.99], [0.47, 7.36, 43.41], [2.3, 9.1, 42.76], [4.65, 9.02, 42.15], [1.11, 7.96, 41.23], [3.46, 7.88, 40.63], [-9.26, 9.61, 39.96], [2.92, 9.68, 39.35], [2.81, 7.32, 38.42], [0.47, 7.38, 37.76], [2.24, 9.09, 37.12], [4.57, 8.98, 36.57], [1.11, 8.01, 35.35], [3.65, 7.69, 34.88], [0.22, 0.43, 34.49], [2.75, 9.5, 33.98], [-1.3, 10.25, 46.6], [0.98, 10.12, 46.15], [-2.02, 2.67, 45.49], [0.5, 11.98, 45.0], [0.39, 9.59, 43.99], [-1.95, 9.66, 43.41], [-0.12, 11.4, 42.76], [2.23, 11.33, 42.15], [-1.32, 10.26, 41.23], [1.04, 10.18, 40.63], [-1.99, 2.7, 39.96], [0.5, 11.98, 39.35], [0.39, 9.59, 38.43], [-1.99, 9.67, 37.82], [-0.13, 11.41, 37.2], [2.22, 11.31, 36.56], [-1.37, 10.25, 35.73], [0.89, 10.31, 35.03], [-1.85, 2.52, 34.42], [0.9, 12.33, 33.8], [-2.51, 4.5, 46.6], [-0.24, 4.37, 46.15], [1.61, 6.12, 45.49], [-0.71, 6.22, 45.0], [-0.82, 3.83, 43.99], [-3.16, 3.91, 43.41], [-1.34, 5.65, 42.76], [1.01, 5.57, 42.15], [-2.53, 4.5, 41.23], [-0.17, 4.43, 40.63], [1.64, 6.15, 39.96], [-0.71, 6.23, 39.35], [-0.82, 3.85, 38.43], [-3.16, 3.93, 37.77], [-1.35, 5.63, 37.15], [0.96, 5.58, 36.48], [-2.57, 4.44, 35.5], [-0.3, 4.59, 34.86], [1.77, 6.04, 34.35], [-0.31, 6.6, 33.66], [-3.72, 12.55, 46.6], [-1.45, 12.43, 46.15], [-4.44, 4.97, 45.49], [-1.92, 14.28, 45.0], [-2.03, 11.89, 43.99], [-4.37, 11.97, 43.41], [-2.55, 13.71, 42.76], [-0.2, 13.63, 42.15], [-3.74, 12.56, 41.23], [-1.38, 12.48, 40.63], [-4.41, 5.0, 39.96], [-1.92, 14.29, 39.35], [-2.01, 11.9, 38.44], [-4.32, 11.95, 37.78], [-2.55, 13.69, 37.14], [-0.21, 13.66, 36.54], [-3.66, 12.6, 35.44], [-1.29, 12.39, 35.07], [-4.66, 5.12, 34.34], [-2.1, 14.09, 33.81], [-4.93, 6.8, 46.6], [-2.66, 6.67, 46.15], [-0.81, 8.42, 45.49], [-3.13, 8.52, 45.0], [-3.24, 6.13, 43.99], [-5.59, 6.21, 43.41], [-3.76, 7.95, 42.76], [-1.41, 7.87, 42.15], [-4.95, 6.8, 41.23], [-2.6, 6.73, 40.63], [-0.78, 8.45, 39.96], [-3.13, 8.53, 39.35], [-3.23, 6.14, 38.42], [-5.58, 6.24, 37.8], [-3.76, 7.97, 37.19], [-1.44, 7.84, 36.51], [-4.81, 6.96, 35.52], [-2.42, 6.57, 34.93], [-1.04, 8.55, 34.35], [-3.3, 8.29, 33.81], [-6.14, 14.85, 46.6], [-3.87, 14.73, 46.15], [-6.86, 7.27, 45.49], [-4.34, 16.58, 45.0], [-4.45, 14.19, 43.99], [-6.8, 14.27, 43.41], [-4.97, 16.01, 42.76], [-2.62, 15.93, 42.15], [-6.16, 14.86, 41.23], [-3.81, 14.78, 40.63], [-6.84, 7.3, 39.96], [-4.34, 16.59, 39.35], [-4.43, 14.17, 38.42], [-6.82, 14.31, 37.86], [-4.95, 16.0, 37.21], [-2.63, 15.88, 36.5], [-6.19, 14.87, 35.76], [-3.96, 14.88, 34.95], [-6.73, 7.09, 34.32], [-4.04, 16.81, 33.68], [-7.35, 9.1, 46.6], [-5.08, 8.97, 46.15], [-3.23, 10.73, 45.49], [-5.55, 10.82, 45.0], [-5.67, 8.43, 43.99], [-8.01, 8.51, 43.41], [-6.18, 10.25, 42.76], [-3.83, 10.17, 42.15], [-7.37, 9.11, 41.23], [-5.02, 9.03, 40.63], [-3.2, 10.76, 39.96], [-5.55, 10.83, 39.35], [-5.65, 8.44, 38.45], [-7.99, 8.5, 37.79], [-6.17, 10.21, 37.16], [-3.89, 10.17, 36.43], [-7.43, 9.0, 35.57], [-5.19, 9.19, 34.83], [-3.13, 10.59, 34.25], [-5.29, 11.18, 33.68], [-0.09, 2.19, 46.6], [-7.5, 11.27, 46.15], [-5.65, 13.03, 45.49], [1.71, 3.92, 45.0], [-8.09, 10.74, 43.99], [-0.74, 1.61, 43.41], [1.09, 3.35, 42.76], [-6.25, 12.48, 42.15], [-0.1, 2.2, 41.23], [-7.44, 11.33, 40.63], [-5.62, 13.06, 39.96], [1.71, 3.93, 39.35], [-8.06, 10.73, 38.41], [-0.73, 1.62, 37.82], [1.1, 3.38, 37.21], [-6.25, 12.45, 36.66], [0.03, 2.32, 35.64], [-7.33, 11.23, 35.12], [-5.74, 13.14, 34.53], [1.75, 3.88, 33.97]], "relaxed_positions_A": [[-2.42, 16.11, 7.16], [-4.84, 16.11, 8.22], [-2.42, 9.2, 9.71], [-2.42, 13.82, 9.71], [-4.84, 6.91, 11.02], [0.0, 11.51, 10.96], [-2.42, 11.51, 12.45], [-7.27, 6.91, 12.42], [-4.84, 9.21, 13.83], [-4.84, 13.81, 13.83], [-2.42, 16.11, 15.23], [-2.42, 11.51, 15.23], [-4.84, 11.51, 16.63], [-4.84, 16.11, 16.63], [-2.42, 9.21, 18.02], [-2.42, 13.81, 18.02], [-4.84, 6.91, 19.42], [0.0, 11.51, 19.42], [-2.42, 11.51, 20.82], [-7.27, 6.91, 20.82], [-4.84, 9.21, 22.22], [-4.84, 13.81, 22.22], [-2.42, 16.11, 23.62], [-2.42, 11.51, 23.62], [-4.84, 11.51, 25.02], [-4.84, 16.11, 25.02], [-2.42, 9.21, 26.41], [-2.42, 13.81, 26.41], [-4.86, 6.9, 27.82], [-0.04, 11.49, 27.87], [-2.43, 11.62, 29.22], [-7.25, 6.92, 29.27], [-4.7, 9.16, 30.69], [-5.02, 14.53, 31.43], [-2.9, 12.02, 31.95], [-7.22, 9.41, 32.96], [2.42, 6.9, 7.16], [0.0, 6.9, 8.22], [-7.26, 9.2, 9.71], [2.42, 4.61, 9.71], [-4.84, 16.12, 11.02], [-4.84, 11.51, 10.96], [-7.26, 11.51, 12.45], [2.42, 6.91, 12.42], [-9.69, 9.21, 13.83], [0.0, 4.6, 13.83], [2.42, 6.91, 15.23], [-7.27, 11.51, 15.23], [0.0, 2.3, 16.63], [0.0, 6.91, 16.63], [-7.27, 9.21, 18.02], [-7.27, 13.81, 18.02], [-4.84, 16.11, 19.42], [-4.84, 11.51, 19.42], [-7.27, 11.51, 20.82], [2.42, 6.91, 20.82], [-9.69, 9.21, 22.22], [0.0, 4.6, 22.22], [2.42, 6.91, 23.62], [-7.27, 11.51, 23.62], [0.0, 2.3, 25.02], [0.0, 6.91, 25.02], [-7.27, 9.21, 26.41], [-7.27, 13.81, 26.41], [-4.81, 16.04, 27.83], [-4.79, 11.45, 27.78], [-7.24, 11.51, 28.88], [2.44, 6.93, 29.19], [-4.81, 18.37, 30.47], [0.0, 4.82, 30.65], [-7.1, 11.75, 31.51], [0.18, 2.44, 32.83], [-2.42, 6.9, 7.16], [-4.84, 6.9, 8.22], [2.43, 9.2, 9.71], [-2.42, 4.61, 9.71], [0.0, 6.91, 11.02], [0.0, 2.3, 10.96], [-2.42, 2.3, 12.45], [-2.42, 6.91, 12.42], [0.0, 9.21, 13.83], [-4.84, 4.6, 13.83], [-2.42, 6.91, 15.23], [2.42, 11.51, 15.23], [0.0, 11.51, 16.63], [-4.84, 6.91, 16.63], [2.42, 9.21, 18.02], [-2.42, 4.6, 18.02], [0.0, 6.91, 19.42], [0.0, 2.3, 19.42], [-2.42, 2.3, 20.82], [-2.42, 6.91, 20.82], [0.0, 9.21, 22.22], [-4.84, 4.6, 22.22], [-2.42, 6.91, 23.62], [2.42, 11.51, 23.62], [0.0, 11.51, 25.02], [-4.84, 6.91, 25.02], [2.42, 9.21, 26.41], [-2.42, 4.6, 26.41], [-0.01, 6.9, 27.79], [-0.03, 2.35, 27.78], [-2.45, 2.43, 29.06], [-2.44, 6.87, 29.23], [0.05, 8.93, 30.66], [-4.88, 4.76, 30.8], [2.48, 11.37, 31.78], [-0.85, 10.74, 33.0], [1.11, 7.94, 46.63], [3.39, 7.82, 46.18], [-9.3, 9.57, 45.53], [2.91, 9.67, 45.04], [2.8, 7.28, 44.02], [0.46, 7.36, 43.45], [2.29, 9.1, 42.8], [4.64, 9.02, 42.18], [1.1, 7.95, 41.27], [3.45, 7.87, 40.66], [-9.27, 9.6, 39.99], [2.91, 9.68, 39.38], [2.81, 7.3, 38.44], [0.46, 7.36, 37.8], [2.23, 9.07, 37.15], [4.57, 8.96, 36.58], [1.14, 8.05, 35.33], [3.62, 7.71, 34.89], [0.23, 0.44, 34.51], [2.75, 9.53, 33.93], [-1.31, 10.25, 46.63], [0.97, 10.12, 46.18], [-2.03, 2.66, 45.53], [0.49, 11.97, 45.04], [0.38, 9.58, 44.02], [-1.96, 9.66, 43.45], [-0.13, 11.4, 42.8], [2.22, 11.32, 42.18], [-1.33, 10.25, 41.27], [1.03, 10.18, 40.66], [-2.0, 2.7, 39.99], [0.49, 11.98, 39.38], [0.4, 9.58, 38.45], [-1.99, 9.66, 37.86], [-0.13, 11.41, 37.21], [2.22, 11.29, 36.57], [-1.39, 10.26, 35.75], [0.88, 10.35, 35.0], [-1.87, 2.53, 34.45], [0.91, 12.35, 33.7], [-2.52, 4.49, 46.63], [-0.25, 4.36, 46.18], [1.6, 6.12, 45.53], [-0.72, 6.22, 45.04], [-0.83, 3.83, 44.02], [-3.17, 3.91, 43.45], [-1.35, 5.65, 42.8], [1.0, 5.57, 42.18], [-2.54, 4.5, 41.27], [-0.18, 4.42, 40.66], [1.63, 6.15, 39.99], [-0.72, 6.23, 39.38], [-0.81, 3.83, 38.44], [-3.17, 3.92, 37.79], [-1.35, 5.63, 37.18], [0.97, 5.57, 36.51], [-2.6, 4.46, 35.5], [-0.33, 4.61, 34.89], [1.74, 6.06, 34.4], [-0.34, 6.6, 33.66], [-3.73, 12.55, 46.63], [-1.46, 12.42, 46.18], [-4.45, 4.97, 45.53], [-1.93, 14.27, 45.04], [-2.04, 11.88, 44.02], [-4.39, 11.96, 43.45], [-2.56, 13.7, 42.8], [-0.21, 13.62, 42.18], [-3.75, 12.56, 41.27], [-1.4, 12.48, 40.66], [-4.42, 5.0, 39.99], [-1.93, 14.28, 39.38], [-2.01, 11.89, 38.46], [-4.33, 11.93, 37.81], [-2.55, 13.66, 37.17], [-0.2, 13.66, 36.53], [-3.66, 12.61, 35.44], [-1.31, 12.41, 35.08], [-4.65, 5.11, 34.35], [-2.09, 14.11, 33.78], [-4.94, 6.79, 46.63], [-2.67, 6.67, 46.18], [-0.82, 8.42, 45.53], [-3.14, 8.52, 45.04], [-3.25, 6.13, 44.02], [-5.6, 6.21, 43.45], [-3.77, 7.95, 42.8], [-1.42, 7.87, 42.18], [-4.96, 6.8, 41.27], [-2.61, 6.72, 40.66], [-0.79, 8.45, 39.99], [-3.14, 8.53, 39.38], [-3.22, 6.13, 38.44], [-5.58, 6.22, 37.84], [-3.75, 7.94, 37.2], [-1.43, 7.84, 36.53], [-4.79, 6.96, 35.52], [-2.41, 6.59, 34.93], [-1.02, 8.57, 34.39], [-3.28, 8.29, 33.73], [-6.15, 14.85, 46.63], [-3.88, 14.72, 46.18], [-6.87, 7.27, 45.53], [-4.35, 16.58, 45.04], [-4.46, 14.19, 44.02], [-6.81, 14.27, 43.45], [-4.98, 16.0, 42.8], [-2.63, 15.93, 42.18], [-6.17, 14.86, 41.27], [-3.82, 14.78, 40.66], [-6.85, 7.3, 39.99], [-4.35, 16.58, 39.38], [-4.42, 14.16, 38.45], [-6.82, 14.29, 37.89], [-4.95, 15.98, 37.22], [-2.63, 15.87, 36.52], [-6.2, 14.86, 35.76], [-3.95, 14.9, 34.95], [-6.74, 7.11, 34.38], [-4.06, 16.82, 33.68], [-7.36, 9.1, 46.63], [-5.09, 8.97, 46.18], [-3.24, 10.72, 45.53], [-5.57, 10.82, 45.04], [-5.68, 8.43, 44.02], [-8.02, 8.51, 43.45], [-6.19, 10.25, 42.8], [-3.84, 10.17, 42.18], [-7.38, 9.1, 41.27], [-5.03, 9.03, 40.66], [-3.21, 10.75, 39.99], [-5.56, 10.83, 39.38], [-5.64, 8.43, 38.46], [-7.99, 8.48, 37.83], [-6.18, 10.21, 37.2], [-3.9, 10.14, 36.46], [-7.44, 9.0, 35.6], [-5.2, 9.18, 34.86], [-3.15, 10.6, 34.29], [-5.31, 11.15, 33.66], [-0.1, 2.19, 46.63], [-7.51, 11.27, 46.18], [-5.66, 13.02, 45.53], [1.7, 3.91, 45.04], [-8.1, 10.73, 44.02], [-0.75, 1.6, 43.45], [1.08, 3.34, 42.8], [-6.26, 12.47, 42.18], [-0.11, 2.2, 41.27], [-7.45, 11.33, 40.66], [-5.64, 13.05, 39.99], [1.7, 3.92, 39.38], [-8.07, 10.72, 38.44], [-0.74, 1.6, 37.84], [1.11, 3.35, 37.24], [-6.23, 12.46, 36.66], [0.02, 2.33, 35.64], [-7.32, 11.23, 35.14], [-5.73, 13.12, 34.54], [1.74, 3.89, 34.04]], "largest_force_eV_per_A": 0.026}, "notes_on_the_results": {"warnings": ["The Fermi level has reached r²SCAN's own valence band, whose carriers hold it back, so the barriers are less sure. The edges are read just behind the relaxed atoms.", "A negative barrier's size isn't reliable, since the edges were corrected after the charge had settled, and the k-mesh misses the band's extremum. It means that there is little or no barrier, and that the other is about the gap.", "The joined cell has rearranged, moving an atom of Ag in BaAgSb by 3.2 Å, and another search could end elsewhere.", "The crystals have begun to react or mix, and the values include that. These atoms have lost at least half of their shortest bonds to their own crystal, and are bonded to the other: 1 Ag of BaAgSb (from Sb to Si)."]}, "run_times": ["structure search with the learned potential PET-MAD and D3 (268 atoms): 573 s on 16 vCPUs (Intel Xeon).", "r²SCAN+rVV10 potentials and edges of a bulk crystal in our DFT code (6 atoms): 6 s on 16 vCPUs (AMD EPYC).", "HSE06 band edges of a bulk crystal in our DFT code (6 atoms): 11 s on 16 vCPUs (AMD EPYC).", "r²SCAN+rVV10 relaxation of a slab in our DFT code, 3 runs (108 to 268 atoms): 267 to 1,991 s each on 16 vCPUs (AMD EPYC).", "r²SCAN+rVV10 single point of a slab in our DFT code (268 atoms): 504 s on 60 vCPUs (AMD EPYC).", "r²SCAN+rVV10 single point of a slab in our DFT code, 2 runs (108 to 160 atoms): 180 to 190 s each on 16 vCPUs (AMD EPYC)."]}